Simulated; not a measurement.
{"formula": "EuPdPt", "space_group": "Imma", "property": "Bader charges", "method": {"name": "r²SCAN, with Bader's analysis of the density", "program": "our DFT code", "known_error": "In our tests on over 100 crystals, our DFT code's and VASP's mean charges of an element differed by 0.01 e in the median, and by about 0.3 e at most, in perchlorates, where our DFT code's match a calculation with all the electrons."}, "notes": ["A Bader charge is not an oxidation state: in a salt it's usually smaller, and in an alloy it also counts how the atoms share the space.", "Our own script averages the atoms' charges, and gives any maximum of the density on a bond between two like atoms of a non-metal or metalloid to those atoms.", "Electrons between the atoms, as in an electride, count as an atom's unless the density has a maximum there.", "The values leave out spin–orbit coupling.", "The remaining notes are on the crystal's structure and ground state.", "r²SCAN puts Eu's filled 4f levels too high, which narrows the gap of a compound of divalent Eu or closes it, and its volume can be 5% too small.", "r²SCAN can choose the wrong magnetic order in a metal."], "caution": "The crystal's structure or ground state is in some doubt; see the notes after the results.", "structure": {"cell": {"a": 5.482, "b": 5.468, "c": 7.763}, "sites": [["Eu", "4e", 0, 0.25, 0.6267], ["Pd", "4c", 0.25, 0.25, 0.25], ["Pt", "4a", 0, 0, 0]], "relaxed_in": "r²SCAN", "starting_structure": "a guess, made by putting other elements into another crystal's structure, and relaxing or resizing it with learned potentials"}, "values": {"mean_charges_e": {"Eu": 1.31, "Pd": -0.47, "Pt": -0.84}, "mean_basin_volumes_Å3": {"Eu": 18.1, "Pd": 18.6, "Pt": 21.4}}, "ground_state": {"method": "r²SCAN", "program": "our DFT code", "energy_above_hull_meV_per_atom": 0, "magnetic_order": "ferromagnetic"}, "notes_on_the_results": {"notes": ["The remaining notes are on the crystal's structure and ground state.", "Spin–orbit coupling takes the ground state's density of states at the Fermi level from 0.85 to 1.20 per eV per atom. So large a change may come from a sharp peak, and is then unreliable."]}, "run_times": {"this_property": ["Our DFT code, r²SCAN single point with Bader charges (6 atoms, 9×9×9 k-mesh, spin-polarised): 2.7 min on 4 vCPUs (Intel Xeon)."]}}